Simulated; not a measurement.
{"material": "P2/c GdTaO₄(010) on R-3m MgAl₂Se₄(0001)", "family": "junctions of semiconductors and insulators", "design": {"substrate": "MgAl2Se4", "film": "GdTaO4", "fit": 1}, "method": "One abrupt interface between two stoichiometric slabs in vacuum, at 0 K, with the film strained to the substrate. Indices are on the axes of each space group's standard setting. Each crystal was relaxed beforehand in r²SCAN+rVV10 in VASP. The learned potential PET-MAD ranked its faces and endings, and with D3 chose the arrangement, and but for magnetic metals and some other magnets set the film's thinning and inner displacements and each slab's far face, which DFT holds as they are. r²SCAN+rVV10 in our DFT code (PAW, 480 eV, dipole correction) relaxed up to 6 Å on each side of the interface, and the same atoms of each slab alone, for up to three pairs of endings. The values are those of the pair with the highest work of separation less the cost of its two cuts, which is the potential's less what the bare slabs gain in DFT. Band edges are those of the unstrained bulk crystals in HSE06, plus any spin–orbit shift from r²SCAN in VASP, lined up by the atoms' potentials in each slab's middle, and followed to the interface along any field there.", "check_against_measurements": {"summary": "The valence offsets were compared with published measurements on 103 pairs, whatever face was measured, and the conduction offsets on 40, many of them derived from measured gaps. They were 0.91 and 0.93 eV off (root mean square). Half of the valence offsets were within 0.38 eV, but 19 missed by over 1 eV, and the worst by 3.9 eV. Sorted afterwards, those with a face that is said to be made neutral by a partly filled plane, or with a warning of a field, did no better than predicting no change, and those with a gap of over 6 eV were about 1.2 eV off. The work and the dipole are unchecked. About a fifth of the library was added after this comparison: most of its magnets, ordered alloys and semimetals, every crystal of over 24 atoms, and those with Pr, Nd or a noble gas.", "properties": {"valence offset": {"bar": "missed, with a mean error in a change of 0.92 eV, against a bar of 0.35 and 1.76 for predicting no change", "least_change_taken_as_resolved": "0.95 eV"}, "conduction offset": {"bar": "missed, with a mean error in a change of 0.70 eV, against a bar of 0.35 and 1.42 for predicting no change", "least_change_taken_as_resolved": "0.95 eV"}}}, "known_limit": "Where our DFT code holds a lanthanide's 4f shell in the core, it uses pslibrary's PAW files with an added f projector. That projector was set by agreement with VASP, so a repeat in VASP isn't wholly independent. Our DFT code often warns that a k-mesh, which is shifted off Γ, lacks the crystal's symmetry. For 107 bulk crystals with that warning, the HSE06 gaps were within 0.1 eV of VASP's. Its effect on the slabs is untested.", "warnings": ["The 4f electrons of Gd are held in the core, as for a trivalent atom, by pslibrary's PAW files with an added f projector that was set by agreement with VASP.", "Nothing tests how far the two crystals would react in time, or whether this interface could be grown. Other faces, endings or oxygen contents can give very different values."], "substrate": {"formula": "MgAl2Se4", "space_group": "R-3m", "lattice_lengths_A": [3.874, 3.874, 38.571], "face": "(0001)", "cells_in_the_ending": 1, "outer_planes_before_relaxing": "Se, Al at 1.1 Å", "on_the_relaxed_bare_face": "each element's outermost atom lies at a depth of 0.0 Å for Se, 1.1 Å for Al and 4.8 Å for Mg", "hse06_gap_eV": 1.96, "r2scan_rvv10_gap_without_spin_orbit_coupling_eV": 1.75, "spin_orbit_coupling_included": true, "bare_ionisation_energy_eV": 5.39, "bare_electron_affinity_eV": 3.43}, "film": {"formula": "GdTaO4", "space_group": "P2/c", "lattice_lengths_A": [5.141, 5.462, 5.326], "face": "(010)", "cells_in_the_ending": 1, "outer_planes_before_relaxing": "O₂, Gd at 0.8 Å, Ta at 1.2 Å, O₂ at 1.9 Å", "on_the_relaxed_bare_face": "each element's outermost atom lies at a depth of 0.0 Å for O, 1.0 Å for Gd and 1.2 Å for Ta", "note": "The lattice lengths are the unstrained crystal's, and the bare levels the strained film's.", "hse06_gap_eV": 5.6, "r2scan_rvv10_gap_without_spin_orbit_coupling_eV": 4.54, "spin_orbit_coupling_included": true, "bare_ionisation_energy_eV": 8.6, "bare_electron_affinity_eV": 3.0}, "fit": "2 cells of GdTaO₄(010) on 4 of MgAl₂Se₄(0001), with [101] along [10-10], in 52.0 Å² and 152 atoms; the film is strained by +0.0% and −4.4% in the plane and +2.3% along its normal", "values": {"valence_offset_eV": -3.06, "conduction_offset_eV": 0.58, "work_of_separation_J_per_m2": 0.3, "shortest_distance_across_A": 3.05, "interface_dipole_eV": 0.15, "alignment": "straddling (type I), with the lower conduction edge in MgAl₂Se₄ and the higher valence edge in MgAl₂Se₄"}, "standard_errors": {}, "definitions": {"valence_offset_eV": "The film's valence edge less the substrate's.", "conduction_offset_eV": "The film's conduction edge less the substrate's.", "work_of_separation_J_per_m2": "The energy to part the interface into two relaxed slabs, with the film still strained.", "shortest_distance_across_A": "The shortest distance between an atom of the substrate and one of the film.", "interface_dipole_eV": "How far joining raises the film's levels against the substrate's, from where a common vacuum level puts them."}, "search": ["the learned potential PET-MAD, with D3's dispersion, relaxed 32 placings, and has a work of separation of 0.33 J/m² for this one", "MgAl₂Se₄ ends, before relaxing and in one cell of its face, in Se, Al at 1.1 Å", "GdTaO₄ ends, before relaxing and in one cell of its face, in O₂, Gd at 0.8 Å, Ta at 1.2 Å, O₂ at 1.9 Å", "the potential has no spin, and was given Y in place of Gd"], "other_endings": [], "bonding": "shortest distance across 3.05 Å (O–Se, the film's atom first); contacts within 1.17 times their covalent radii and 0.7 Å of both atoms' shortest: Gd–Se 1.9 per nm² at 3.55 Å", "structure": {"cell_A": [[0.0, 6.71, 0.0], [-7.748, 0.0, 0.0], [0.0, 0.0, 60.48]], "symbols": "Se Al Se Mg Se Al Se Se Al Se Mg Se Al Se Se Al Se Mg Se Al Se Se Al Se Mg Se Al Se Se Al Se Mg Se Al Se Se Al Se Mg Se Al Se Se Al Se Mg Se Al Se Se Al Se Mg Se Al Se O O Gd Ta O O O O Ta Gd O O O O Gd Ta O O O O Ta Gd O O O O Gd Ta O O O O Ta Gd O O O O Gd Ta O O O O Ta Gd O O O O Gd Ta O O O O Ta Gd O O O O Gd Ta O O O O Ta Gd O O O O Gd Ta O O O O Ta Gd O O O O Gd Ta O O O O Ta Gd O O", "substrate_atoms": 56, "positions_from_the_learned_potential_A": [[-1.93, 1.1, 7.1], [-3.87, 2.22, 8.16], [-3.87, 2.24, 10.44], [-1.94, 1.12, 11.87], [-1.94, 3.36, 13.31], [-3.87, 0.0, 15.59], [-1.94, 1.12, 16.64], [-1.94, 3.36, 19.96], [-1.94, 1.12, 21.01], [-1.94, 1.12, 23.3], [-3.87, 0.0, 24.73], [-3.88, 2.23, 26.15], [-3.86, 2.21, 28.44], [-3.87, 6.69, 29.52], [-3.87, 4.46, 7.1], [-5.81, 5.58, 8.16], [-5.81, 5.59, 10.44], [-3.87, 4.47, 11.87], [-3.87, 6.71, 13.31], [-5.81, 3.36, 15.59], [-3.87, 4.47, 16.64], [-3.87, 6.71, 19.96], [-3.87, 4.47, 21.01], [-3.87, 4.47, 23.3], [-5.81, 3.36, 24.73], [-5.81, 5.59, 26.19], [-5.83, 5.59, 28.49], [-5.81, 3.33, 29.48], [-5.81, 1.1, 7.1], [-7.75, 2.22, 8.16], [-7.75, 2.24, 10.44], [-5.81, 1.12, 11.87], [-5.81, 3.36, 13.31], [-0.0, 0.0, 15.59], [-5.81, 1.12, 16.64], [-5.81, 3.36, 19.96], [-5.81, 1.12, 21.01], [-5.81, 1.12, 23.3], [0.0, 0.0, 24.73], [-7.74, 2.23, 26.14], [-0.01, 2.2, 28.42], [-0.04, 6.7, 29.5], [-7.74, 4.46, 7.1], [-1.93, 5.58, 8.16], [-1.94, 5.59, 10.44], [0.0, 4.47, 11.87], [-0.0, 6.71, 13.31], [-1.94, 3.36, 15.59], [-7.75, 4.47, 16.64], [-0.0, 6.71, 19.96], [0.0, 4.47, 21.01], [-7.75, 4.47, 23.3], [-1.94, 3.36, 24.73], [-1.94, 5.6, 26.14], [-1.94, 5.58, 28.42], [-1.92, 3.34, 29.41], [-4.22, 6.45, 53.38], [-4.31, 3.6, 53.38], [-0.39, 5.03, 52.4], [-4.27, 5.02, 52.22], [-2.42, 5.01, 51.49], [-6.11, 5.04, 51.49], [-4.17, 3.41, 50.67], [-0.49, 3.29, 50.67], [-2.33, 3.35, 50.0], [-2.33, 6.7, 49.61], [-2.72, 2.01, 48.77], [-1.94, 4.68, 48.77], [-3.84, 6.35, 47.84], [-4.68, 3.7, 47.84], [-0.39, 5.02, 47.02], [-4.26, 5.02, 46.59], [-2.4, 4.96, 45.89], [-6.13, 5.09, 45.9], [-4.19, 3.42, 45.18], [-0.47, 3.28, 45.17], [-2.33, 3.35, 44.48], [-2.33, 6.7, 44.05], [-2.75, 2.02, 43.23], [-1.91, 4.67, 43.23], [-3.84, 6.35, 42.25], [-4.68, 3.7, 42.25], [-0.39, 5.02, 41.43], [-4.26, 5.02, 41.0], [-2.4, 4.96, 40.31], [-6.13, 5.09, 40.31], [-4.19, 3.42, 39.59], [-0.47, 3.28, 39.59], [-2.33, 3.35, 38.89], [-2.33, 6.7, 38.46], [-2.75, 2.02, 37.64], [-1.91, 4.67, 37.64], [-3.88, 6.36, 36.7], [-4.65, 3.69, 36.7], [-0.39, 5.03, 35.88], [-4.27, 5.02, 35.48], [-2.43, 4.96, 34.81], [-6.11, 5.08, 34.8], [-4.18, 3.36, 33.99], [-0.47, 3.33, 33.98], [-2.32, 3.35, 33.28], [-2.34, 6.7, 33.07], [-2.38, 1.93, 32.1], [-2.27, 4.77, 32.11], [-0.34, 3.09, 53.38], [-0.44, 0.25, 53.38], [-4.27, 1.67, 52.4], [-0.39, 1.67, 52.22], [-6.29, 1.65, 51.49], [-2.24, 1.68, 51.49], [-0.3, 0.05, 50.67], [-4.36, 6.64, 50.67], [-6.2, 6.7, 50.0], [-6.2, 3.35, 49.61], [-6.59, 5.36, 48.77], [-5.81, 1.33, 48.77], [-7.71, 2.99, 47.84], [-0.81, 0.35, 47.84], [-4.27, 1.67, 47.02], [-0.39, 1.67, 46.59], [-6.28, 1.6, 45.89], [-2.25, 1.74, 45.9], [-0.32, 0.06, 45.18], [-4.34, 6.63, 45.17], [-6.2, 6.7, 44.48], [-6.2, 3.35, 44.05], [-6.62, 5.38, 43.23], [-5.78, 1.31, 43.23], [-7.71, 2.99, 42.25], [-0.81, 0.35, 42.25], [-4.27, 1.67, 41.43], [-0.39, 1.67, 41.0], [-6.28, 1.6, 40.31], [-2.25, 1.74, 40.31], [-0.32, 0.06, 39.59], [-4.34, 6.63, 39.59], [-6.2, 6.7, 38.89], [-6.2, 3.35, 38.46], [-6.62, 5.38, 37.64], [-5.78, 1.31, 37.64], [-7.75, 3.01, 36.7], [-0.78, 0.33, 36.7], [-4.27, 1.67, 35.88], [-0.39, 1.67, 35.48], [-6.3, 1.61, 34.8], [-2.23, 1.74, 34.81], [-0.31, 0.0, 33.98], [-4.35, 6.69, 33.99], [-6.2, 6.7, 33.27], [-6.19, 3.34, 33.05], [-6.24, 5.29, 32.09], [-6.15, 1.4, 32.09]], "relaxed_positions_A": [[-1.93, 1.1, 7.1], [-3.87, 2.22, 8.16], [-3.87, 2.24, 10.44], [-1.94, 1.12, 11.87], [-1.94, 3.36, 13.31], [-3.87, 0.0, 15.59], [-1.94, 1.12, 16.64], [-1.94, 3.36, 19.96], [-1.94, 1.12, 21.01], [-1.94, 1.12, 23.3], [-3.87, 0.0, 24.73], [-3.88, 2.23, 26.16], [-3.85, 2.22, 28.45], [-3.86, 6.7, 29.53], [-3.87, 4.46, 7.1], [-5.81, 5.58, 8.16], [-5.81, 5.59, 10.44], [-3.87, 4.47, 11.87], [-3.87, 6.71, 13.31], [-5.81, 3.36, 15.59], [-3.87, 4.47, 16.64], [-3.87, 6.71, 19.96], [-3.87, 4.47, 21.01], [-3.87, 4.47, 23.3], [-5.81, 3.36, 24.73], [-5.81, 5.59, 26.21], [-5.83, 5.59, 28.5], [-5.8, 3.33, 29.5], [-5.81, 1.1, 7.1], [-7.75, 2.22, 8.16], [-7.75, 2.24, 10.44], [-5.81, 1.12, 11.87], [-5.81, 3.36, 13.31], [0.0, 0.0, 15.59], [-5.81, 1.12, 16.64], [-5.81, 3.36, 19.96], [-5.81, 1.12, 21.01], [-5.81, 1.12, 23.3], [0.0, 0.0, 24.73], [-7.74, 2.23, 26.14], [-0.0, 2.21, 28.42], [-0.04, 6.71, 29.51], [-7.74, 4.46, 7.1], [-1.93, 5.58, 8.16], [-1.94, 5.59, 10.44], [0.0, 4.47, 11.87], [0.0, 6.71, 13.31], [-1.94, 3.36, 15.59], [-7.75, 4.47, 16.64], [0.0, 6.71, 19.96], [0.0, 4.47, 21.01], [-7.75, 4.47, 23.3], [-1.94, 3.36, 24.73], [-1.94, 5.6, 26.14], [-1.94, 5.58, 28.42], [-1.91, 3.35, 29.42], [-4.22, 6.45, 53.45], [-4.31, 3.6, 53.45], [-0.39, 5.03, 52.46], [-4.27, 5.03, 52.29], [-2.42, 5.01, 51.56], [-6.11, 5.04, 51.56], [-4.17, 3.41, 50.74], [-0.49, 3.29, 50.74], [-2.33, 3.35, 50.07], [-2.33, 6.7, 49.68], [-2.72, 2.01, 48.84], [-1.94, 4.68, 48.84], [-3.84, 6.35, 47.9], [-4.69, 3.71, 47.91], [-0.39, 5.03, 47.08], [-4.27, 5.03, 46.66], [-2.4, 4.96, 45.96], [-6.13, 5.1, 45.96], [-4.19, 3.42, 45.24], [-0.47, 3.28, 45.24], [-2.33, 3.35, 44.54], [-2.33, 6.7, 44.12], [-2.75, 2.03, 43.3], [-1.91, 4.67, 43.3], [-3.84, 6.35, 42.32], [-4.69, 3.71, 42.32], [-0.39, 5.03, 41.5], [-4.27, 5.03, 41.07], [-2.4, 4.96, 40.37], [-6.13, 5.1, 40.38], [-4.19, 3.42, 39.66], [-0.47, 3.28, 39.65], [-2.33, 3.35, 38.96], [-2.33, 6.7, 38.53], [-2.75, 2.03, 37.71], [-1.91, 4.67, 37.71], [-3.88, 6.35, 36.74], [-4.65, 3.7, 36.74], [-0.39, 5.03, 35.9], [-4.27, 5.02, 35.5], [-2.43, 4.96, 34.83], [-6.11, 5.08, 34.82], [-4.18, 3.37, 34.02], [-0.47, 3.33, 34.01], [-2.33, 3.35, 33.3], [-2.34, 6.71, 33.05], [-2.39, 1.96, 32.11], [-2.28, 4.74, 32.11], [-0.35, 3.09, 53.45], [-0.44, 0.25, 53.45], [-4.27, 1.67, 52.46], [-0.39, 1.67, 52.29], [-6.3, 1.66, 51.56], [-2.24, 1.69, 51.56], [-0.3, 0.05, 50.74], [-4.37, 6.65, 50.74], [-6.21, 6.7, 50.07], [-6.21, 3.35, 49.68], [-6.59, 5.37, 48.84], [-5.82, 1.33, 48.84], [-7.72, 2.99, 47.9], [-0.81, 0.35, 47.91], [-4.27, 1.67, 47.08], [-0.39, 1.67, 46.66], [-6.28, 1.6, 45.96], [-2.25, 1.74, 45.96], [-0.32, 0.06, 45.24], [-4.34, 6.63, 45.24], [-6.2, 6.7, 44.54], [-6.2, 3.35, 44.12], [-6.63, 5.38, 43.3], [-5.78, 1.31, 43.3], [-7.72, 2.99, 42.32], [-0.81, 0.35, 42.32], [-4.27, 1.67, 41.5], [-0.39, 1.67, 41.07], [-6.28, 1.6, 40.37], [-2.25, 1.74, 40.38], [-0.32, 0.06, 39.66], [-4.34, 6.63, 39.65], [-6.2, 6.7, 38.96], [-6.2, 3.35, 38.53], [-6.63, 5.38, 37.71], [-5.78, 1.31, 37.71], [-7.75, 2.99, 36.74], [-0.77, 0.35, 36.74], [-4.27, 1.67, 35.91], [-0.39, 1.67, 35.5], [-6.3, 1.61, 34.82], [-2.23, 1.74, 34.82], [-0.31, 0.01, 34.02], [-4.35, 6.69, 34.02], [-6.2, 6.7, 33.29], [-6.2, 3.34, 33.03], [-6.25, 5.32, 32.1], [-6.16, 1.37, 32.1]], "largest_force_eV_per_A": 0.078}, "notes_on_the_results": {"warnings": ["In the slab of GdTaO₄, the elements' potentials have shifted from the bulk's by amounts that differ by 0.26 eV, and their mean places its edges."]}, "run_times": ["structure search with the learned potential PET-MAD and D3 (152 atoms): 263 s on 16 vCPUs (AMD EPYC).", "r²SCAN+rVV10 potentials and edges of a bulk crystal in our DFT code (7 atoms): 10 s on 16 vCPUs (AMD EPYC).", "HSE06 band edges of a bulk crystal in our DFT code (7 atoms): 10 s on 16 vCPUs (AMD EPYC).", "r²SCAN+rVV10 potentials and edges of a bulk crystal in our DFT code (12 atoms): 5 s on 16 vCPUs (AMD EPYC).", "HSE06 band edges of a bulk crystal in our DFT code (12 atoms): 31 s on 16 vCPUs (AMD EPYC).", "r²SCAN+rVV10 relaxation of a slab in our DFT code, 2 runs (96 to 152 atoms): 419 to 2,229 s each on 16 vCPUs (Intel Xeon).", "r²SCAN+rVV10 single point of a slab in our DFT code, 2 runs (96 to 152 atoms): 227 to 748 s each on 16 vCPUs (AMD EPYC, Intel Xeon).", "r²SCAN+rVV10 relaxation of a slab in our DFT code (56 atoms): 68 s on 16 vCPUs (Intel Xeon).", "r²SCAN+rVV10 single point of a slab in our DFT code (56 atoms): 93 s on 16 vCPUs (Intel Xeon)."]}